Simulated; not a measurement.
{"what": "One Ar atom of 25 eV hits bare Si(100), with buckled dimers (p(2×2)), after adding 13.5 F per nm², along the normal, as an ion from a plasma would", "aimed_at": "point 1 of an evenly scattered sequence", "series": "Other records change one of the energy, the projectile, the angle, the aim and the surface.", "method": "Born–Oppenheimer dynamics on r²SCAN forces from plane-wave PAW DFT in VASP, at a cutoff of 400 eV, with the PAW files Si_GW, H_GW, F_GW_new and Ar_GW, the Γ point, Gaussian smearing of 0.08 eV and no dipole correction. Our script moved the atoms by velocity Verlet, with a varying time step. The slab was relaxed in r²SCAN, to forces of 0.04 eV/Å, and starts at rest, with no thermal or zero-point motion. The Ar arrives as a neutral atom with 25 eV far from the surface, and stands for an ion that has been neutralised on its way in. The atoms at the slab's back are on weak springs, with friction and a mass of at least 16 daltons, so that they take up the shock as a deep solid would. Atoms over 6.1 Å to the side of the first contact have a weaker friction, which takes up what would have spread sideways, unless the projectile has touched them or they're off their sites. Spin-polarised states are tried as atoms come loose. They're also tried every 70 steps while a bond is broken. If a trial's state is lower, and the atom or group that gains the moment is loose, that gets the difference back as motion, having been pulled back by too high a state. Otherwise the difference is lost. Whatever comes clear of the slab is taken out of the cell, and its energy is corrected for the rest of its way by calculating it and the slab apart. The run ends 60 fs after the last atom had 1 eV or was on its way out, or at a limit of time or steps. It goes on for up to 510 fs after the hardest collision while a halogen, or a projectile heavier than He, is driven in and most of the energy is potential, since it may then rebound. If a bond has changed, an atom other than H is over 2 Å from its place, or the slab has gained or lost an atom, it's then relaxed with its back held, which is a sudden quench.", "surface": "The slab was cut from the bulk crystal, with 7 atomic layers and an H-capped back. The lowest 2 layers and their H are held. The p(2×2) buckling stands in for the real face's closely related c(4×2). The modified layer is the lowest of 15,369 structures that a search on learned potentials tried, of which r²SCAN+rVV10 in our DFT code relaxed and ranked the best. It needn't be the form that a plasma leaves. For this impact it was repeated sideways, to 2 times the area. The cell is Si₁₁₂F₃₂H₃₂, over 236 Å², and 10.9 Å thick. Here only 64 atoms count as its back, and the rest are free. Before the impact, as judged by distance, 32 of the cell's 32 F atoms are already bonded to the host (as 4 SiF, 8 SiF₂ and 4 SiF₃).", "known_errors": "This is one trajectory, and no yield or mean. The first collision changes smoothly with the aim and the energy, but what leaves and what damage stays can change wholly with a shift of a few tenths of an Å, as a real surface's vibrations would bring. The surface is undamaged, where one under a plasma is soon disordered. The electrons stay in their ground state, so an ion's neutralisation energy and any heating of the electrons are left out. Along the part of its path that lies no more than 1 Å outside the slab, Lindhard and Scharff's formula puts the projectile's loss to them at 0.7 eV (3% of its energy), which is only a rough guide for so slow an atom. The usual cells' sizes and frictions were tested with the learned potential NEP89 and a ZBL repulsion, on 780 impacts of Ar at 25 to 75 eV on 13 surfaces, against cells of about 800 to 1,500 atoms, which for the amorphous ones were wider but no deeper. The projectile's fate was the same in 97%, and the energy that it kept differed by a mean 0.4% of the impact's. Where either cell lost an atom off its top, both lost as many in about 70%. The counts of broken bonds differed by 28% of their mean. This sort of impact hasn't been checked against measurements.", "depths": "Depths count down from the host's top, which is the highest atom of its own elements in the slab at rest, outside any loose molecule, and are negative above that. Bonds are judged by distance.", "first_atoms_near_the_line_of_flight_in_r²SCAN": [{"atom": "F", "depth_Å": -0.98, "off_the_line_by_Å": 0.72, "bonded_to": "1 Si", "its_shortest_bond_Å": 1.6, "Bader_charge_e": -0.84}, {"atom": "Si", "depth_Å": 0.19, "off_the_line_by_Å": 1.81, "bonded_to": "3 Si and 1 F", "its_shortest_bond_Å": 1.6, "Bader_charge_e": 0.87}, {"atom": "F", "depth_Å": 0.81, "off_the_line_by_Å": 1.44, "bonded_to": "1 Si", "its_shortest_bond_Å": 1.62, "Bader_charge_e": -0.86}, {"atom": "Si", "depth_Å": 2.35, "off_the_line_by_Å": 1.8, "bonded_to": "4 Si", "its_shortest_bond_Å": 2.33}], "outcome_in_r²SCAN": "The Ar is reflected, and keeps 1.18 eV (4.7% of its energy). Nothing else leaves within 336 fs. Once relaxed, atoms of the slab that have moved by over 1 Å: 3 Si and 6 F (the deepest began 2.4 Å beneath the host's top), of which 1 took a like atom's place (1 with no change of bonds, as when a group turns). The furthest move is 3.06 Å. Bonds between its remaining atoms that are broken: 3 Si–Si and 1 Si–F. New ones: 2 Si–Si and 2 Si–F (1.62 to 2.36 Å).", "the_trajectory_in_r²SCAN": {"fs": 336, "steps": 131, "the_projectile's_greatest_depth_Å": -0.92, "its_closest_approaches_Å": {"F": 1.58, "Si": 2.74}, "what_came_clear": [{"what": "Ar", "through": "the top", "clear_after_fs": 259, "kinetic_energy_far_away_eV": 1.18, "degrees_from_the_normal": 41, "turned_by_degrees": 139, "cost_of_the_rest_of_its_way_when_taken_out_eV": 0.02}], "greatest_kinetic_energy_of_one_of_the_slab's_atoms_eV": {"Si": {"in_the_trajectory": 8.69, "from_a_head-on_collision_of_two_free_atoms": 24.24}, "F": {"in_the_trajectory": 4.8, "from_a_head-on_collision_of_two_free_atoms": 21.84}}, "where_the_energy_is_at_the_end_eV": {"the_motion_of_all_that_left": 1.18, "the_motion_of_all_that_stayed": 6.93, "potential_energy": 11.96, "taken_up_by_friction": 5.3, "lost_by_the_total's_error": -0.38}, "some_steps": {"columns": ["fs", "the projectile's depth, Å", "its kinetic energy, eV", "its nearest atom, Å", "the slab's kinetic energy, eV", "the potential energy, eV"], "rows": [[1.2, -4.15, 25.01, "F 3.25", 0.0, -0.01], [7.1, -3.5, 24.89, "F 2.62", 0.0, 0.11], [13.1, -2.85, 23.42, "F 2.02", 0.05, 1.53], [19.6, -2.21, 15.32, "F 1.60", 2.08, 7.65], [21.1, -2.09, 12.9, "F 1.58", 3.46, 8.69], [30.2, -1.57, 7.43, "F 1.87", 11.79, 5.74], [41.0, -1.2, 6.13, "F 2.16", 10.66, 8.26], [55.1, -0.95, 2.49, "F 2.10", 12.01, 10.55], [105.0, -1.04, 1.25, "F 2.77", 6.86, 16.98], [158.2, -1.51, 1.12, "F 2.63", 9.5, 13.61], [185.2, -1.92, 1.18, "F 2.78", 9.19, 13.35], [238.8, -2.87, 1.21, "F 3.31", 9.93, 11.4], [279.9, null, null, null, 9.15, 11.17], [321.3, null, null, null, 6.76, 12.5]]}}, "the_hardest_collision": {"about": "The step with the greatest force on the projectile, before anything had left. Its potential energy counts from the slab at rest and the projectile far away, and is a single point in each method on r²SCAN's structures. ", "fs": 21.1, "depth_Å": -2.09, "nearest_atom": "F", "distance_Å": 1.58, "r²SCAN_force_eV_per_Å": 26.9, "the_projectile's_kinetic_energy_eV": 12.9, "potential_energy_eV": {"r²SCAN": 8.69, "r²SCAN+rVV10": 8.59, "PBEsol": 8.32, "RPBE": 9.05}, "the_methods'_spread": "0.73 eV, which is 3% of the impact's energy"}, "afterwards": {"about": "The slab was relaxed in r²SCAN to forces of 0.05 eV/Å, which can leave a few tenths of an eV of strain. The lasting energy is that of this slab, and of each atom or group that was taken out, relaxed and at rest, over the untouched slab's and the free projectile's. The other methods' are single points on r²SCAN's structures. One k-point couples the damage to its periodic images, so each method's value includes +0.11 eV, by which a shifted 2×2 mesh changes r²SCAN's on the same structures.", "lasting_energy_eV (negative is downhill)": {"r²SCAN": 2.95, "r²SCAN+rVV10": 2.96, "PBEsol": 2.59, "RPBE": 2.99}, "methods_on_its_sign": "they agree", "starting_places_with_no_like_atom_within_1_Å": "3 Si and 5 F", "the_furthest_moves_of_over_1_Å": ["F from -2.40 0.46 -0.53 to -2.23 -2.29 0.79", "F from 0.38 0.60 0.98 to -1.01 1.17 -1.04", "Si from 1.03 1.49 -0.19 to 2.62 2.75 -1.39", "F from -2.54 -1.67 0.95 to -4.70 -1.85 0.60", "F from -4.62 -0.41 0.35 to -3.06 0.08 0.37", "Si from 1.89 3.54 -2.37 to 0.60 3.79 -1.67", "Si from 1.97 3.58 0.00 to 3.25 3.93 0.50", "F from 3.35 3.50 0.78 to 4.36 3.63 1.58", "F from 1.20 4.84 0.59 to 1.99 4.31 1.37"]}, "starting_structure": {"about": "36 atoms at and beneath the first contact, relaxed in r²SCAN. All places are in Cartesian Å, with x and y from the aim, and z from the host's top. The line of flight crosses x = y = 0 at z = 2.95.", "cell": [[10.872, 10.872, 0.0], [-10.872, 10.872, 0.0], [0.0, 0.0, 24.9]], "r²SCAN_gap_on_these_k-points_eV": 1.62, "atoms": ["F 0.38 0.60 0.98", "F -2.54 -1.67 0.95", "F 3.35 3.50 0.78", "F 3.62 0.01 0.70", "F 1.20 4.84 0.59", "F 1.09 -2.90 0.53", "F -4.49 2.67 0.50", "F -1.41 4.64 0.39", "F 4.21 -2.55 0.37", "F -4.62 -0.41 0.35", "Si 1.97 3.58 0.00", "Si 1.03 1.49 -0.19", "Si -3.22 -0.88 -0.23", "F -2.96 -4.29 -0.22", "F -2.40 0.46 -0.53", "F 3.19 -4.66 -0.55", "Si 3.11 0.36 -0.78", "F -0.44 -1.37 -0.81", "Si -1.97 -5.40 -0.85", "Si 0.69 -2.52 -0.96", "Si -4.84 2.99 -1.02", "Si 4.85 1.30 -2.12", "Si -0.44 -4.18 -2.14", "Si 2.34 -1.38 -2.16", "Si -3.13 4.01 -2.23", "Si -3.62 -1.88 -2.29", "Si 0.19 1.79 -2.35", "Si 1.89 3.54 -2.37", "Si -4.59 -0.07 -3.47", "Si -1.69 2.68 -3.48", "Si -1.81 -2.81 -3.51", "Si 3.74 -2.72 -3.51", "Si 1.02 -0.02 -3.59", "Si 3.64 2.65 -3.61", "Si -0.45 -1.38 -4.83", "Si 2.35 1.28 -5.00"]}, "run_times": ["r²SCAN relaxation in VASP (176 atoms): 3,871 s on 32 vCPUs (AMD EPYC).", "single points of a free atom or molecule in VASP, in several spin states (r²SCAN) (1 atoms): 32 s on 16 vCPUs (AMD EPYC).", "a leg of a r²SCAN trajectory in VASP, 3 runs (177 atoms): 2,900 to 7,475 s each on 32 vCPUs (AMD EPYC).", "r²SCAN relaxation in VASP, after an impact (176 atoms): 6,841 s on 32 vCPUs (AMD EPYC).", "single points in VASP (r²SCAN, r²SCAN+rVV10, PBEsol, RPBE), 3 runs (176 to 177 atoms): 460 to 600 s each on 32 vCPUs (AMD EPYC).", "single points of a free atom or molecule in VASP, in several spin states (r²SCAN, r²SCAN+rVV10, PBEsol, RPBE) (1 atoms): 54 s on 16 vCPUs (AMD EPYC).", "single point in VASP (r²SCAN), 2 runs (176 atoms): 701 to 750 s each on 32 vCPUs (AMD EPYC).", "r²SCAN single point in VASP, with Bader's charges by critic2 (176 atoms): 1,008 s on 32 vCPUs (AMD EPYC)."]}